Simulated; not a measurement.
{"formula": "SrB2Se6", "space_group": "Cmc2_1", "property": "orbital make-up of the electronic states", "method": {"name": "r²SCAN+rVV10, with Löwdin's projections of the states", "program": "our DFT code", "known_error": "In our tests on 61 crystals, our DFT code and VASP agreed within 0.05 eV on a centre and 1 point on a share nine times in ten, but another choice of orbitals often changes a share by 10 to 60% of itself, and typically moves a centre by 0.1 eV, or by 0.3 for an early metal's d and 0.7 for a metal's p."}, "notes": ["Our DFT code projects the states on free atoms' orbitals, made orthogonal by Löwdin's method, and our own script averages over energy, so counts and shares are approximate.", "A shell's centre is the mean energy of the middle 80% of its filled states, over all its element's atoms, and its marks are the means around their 10% and 90% points. Its count includes its share of the bonds, so a formally empty shell has one too.", "Energies are from the valence-band top, and states are counted down to −17 eV. A shell may have gaps between its marks, so its centre is a mean and needn't be a level. Weight in a distant band can pull a mark far out, and the centre too.", "The shares of the highest filled and the lowest empty state are means over any states that are degenerate with them. Those within 0.3 eV can differ, since a flatter band nearby can outweigh that state.", "The rest of the states lies in shells that aren't named, such as most elements' outer s, or in no orbital, as between the atoms. Most metals' empty p shells aren't projected on, so their neighbours' counts and shares take in part of that weight.", "The empty d shell of Sr is projected on for the shares, and not for the counts.", "The d shell of Sr is wide enough to take in part of the neighbours' states, so its weight in the filled states can be too high.", "These states are calculated without spin–orbit coupling, which would split Se 4p.", "The remaining notes are on the crystal's structure and ground state.", "The gap in r²SCAN+rVV10 is typically 20 to 30% too narrow, by our tests."], "caution": "The crystal's structure or ground state is in some doubt; see the notes after the results.", "structure": {"cell": {"a": 12.31, "b": 6.878, "c": 10.429}, "sites": [["Sr", "4a", 0, 0.2133, 0], ["B", "8b", 0.1074, 0.2818, 0.4418], ["Se", "4a", 0, 0.1561, 0.3109], ["Se", "4a", 0, 0.3477, 0.5905], ["Se", "8b", 0.1776, 0.4858, 0.8547], ["Se", "8b", 0.2071, 0.0924, 0.531]], "relaxed_in": "r²SCAN+rVV10", "starting_structure": "a guess, made by putting other elements into another crystal's structure, and relaxing or resizing it with learned potentials"}, "values": {"filled_shells": {"B 2p": {"electrons_per_atom": 2.3, "centre_eV": null, "lower_mark_eV": null, "upper_mark_eV": -2.0}, "Se 4p": {"electrons_per_atom": 4.3, "centre_eV": -2.76, "lower_mark_eV": -6.2, "upper_mark_eV": -0.5}}, "shares_within_0.3_eV_of_the_valence_band_top_percent": {"Se 4p": 92, "Sr 4d": 4, "B 2p": 1, "the rest": 3}, "shares_within_0.3_eV_of_the_conduction_band_bottom_percent": {"Se 4p": 72, "Sr 4d": 5, "B 2p": 4, "the rest": 19}, "shares_of_the_highest_filled_state_percent": {"Se 4p": 92, "Sr 4d": 4, "B 2p": 1, "the rest": 3}, "shares_of_the_lowest_empty_state_percent": {"Se 4p": 61, "B 2p": 7, "Sr 4d": 5, "the rest": 27}}, "ground_state": {"method": "r²SCAN+rVV10", "program": "our DFT code", "energy_above_hull_meV_per_atom": 17, "magnetic_order": "none"}, "notes_on_the_results": {"notes": ["Part of B 2p lies far down, among the s bands, which pull its lower mark down to −13.6 eV, and can pull its centre too, which comes out at −6.07 eV, so neither is given as a value.", "The remaining notes are on the crystal's structure and ground state.", "Learned potentials relaxed some other structures of this formula and put them higher, and DFT didn't calculate them, so one may still be lower."]}, "run_times": {"this_property": ["Our DFT code, r²SCAN+rVV10 single point with density of states, 2 runs (18 atoms, 48 k-points, 486-point k-mesh for the density of states): 71 s to 1.7 min each on 16 vCPUs (AMD EPYC).", "Of these, the runs added for the analysis of the shells (methods run: r²SCAN+rVV10) used 27 vCPU-minutes.", "Of these, the runs added for the analysis of the band edges (methods run: r²SCAN+rVV10) used 19 vCPU-minutes.", "A calculation may also rest on runs that weren't added for it."]}}